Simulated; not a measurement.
{"formula": "AgAl5Te8", "space_group": "C2", "property": "band gap", "method": {"name": "HSE06, without phonons or spin–orbit coupling, but for the values that name the coupling", "program": "dft", "known_error": "In our tests on 80 compounds of Cu or Ag, HSE06 missed the measured gap by 0.35 eV on average, and was usually too narrow."}, "notes": ["The change that spin–orbit coupling makes to the gap is from HSE06 made self-consistent with it."], "values": {"band_gap_eV": 1.54, "gap_type": "direct", "valence_top_at": "Γ", "conduction_bottom_at": "Γ", "least_direct_gap_eV": 1.54, "band_gap_with_spin_orbit_eV": 1.37, "least_direct_gap_with_spin_orbit_eV": 1.37}, "structure": {"cell": {"a": 8.554, "b": 11.873, "c": 8.578, "beta": 90.35}, "sites": [["Ag", "2a", 0, 0, 0], ["Al", "2a", 0, 0.4823, 0], ["Al", "2b", 0, 0.0104, 0.5], ["Al", "2b", 0, 0.4946, 0.5], ["Al", "4c", 0.2367, 0.2461, 0.2493], ["Te", "4c", 0.0042, 0.6255, 0.2477], ["Te", "4c", 0.023, 0.1363, 0.7425], ["Te", "4c", 0.2436, 0.8679, 0.4879], ["Te", "4c", 0.2468, 0.3571, 0.989]], "relaxed_in": "r²SCAN+rVV10", "starting_structure": "a guess, made by putting other elements into another crystal's structure, and relaxing or resizing it with learned potentials"}, "ground_state": {"method": "r²SCAN+rVV10", "program": "dft", "energy_above_hull_meV_per_atom": 1, "band_gap_eV": 1.2, "band_gap_with_spin_orbit_eV": 1.05, "magnetic_order": "none"}, "run_times": {"this_property": ["HSE06 single point with band energies (14 atoms, 45 k-points, bands at 6 k-points): 40 s on 32 vCPUs (AMD EPYC).", "HSE06 single point (14 atoms, 8 k-points): 14 s on 16 vCPUs (AMD EPYC).", "HSE06+SOC single point (14 atoms, 8 k-points): 80 s on 16 vCPUs (AMD EPYC).", "Together these used 46 vCPU-minutes."]}}